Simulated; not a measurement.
{"series": "Selective deposition: Ru(chd)(CO)₃ [tricarbonyl(1,3-cyclohexadiene)ruthenium] on a layer of hexyne [3-hexyne] on each surface", "what_changes": "the surface", "about": "These values are gathered from the members' own records, and the series may have further members that aren't given here. A pair of members is compared in the methods that have both. The methods disagree on it if two put it in opposite orders, each by more than any stated margin, and it's otherwise too close to tell if one is within that margin. Signs are counted likewise. A percentage is null where the mean size is within the margin. Agreement between methods doesn't show that they're right.", "quantities": [{"quantity": "the whole precursor's adsorption energy on the full layer, in eV", "methods_and_checks": ["Plane-wave PAW DFT on slabs in the DFT code. Learned potentials proposed the structures, r²SCAN+rVV10 converged them, and any other method is a single point on those. Energies have no zero-point terms. Each member has the fastest of its searched reactions, by transition-state theory at 250 °C and 10 Pa, so the sort can change along the series. A product can fall back until its by-product leaves, or until a further step uses it up, which is assumed to take a second. An H atom that splits off an arriving molecule on a metal is assumed not to return. The layer is one packing in a small periodic cell, on an ideal slab, and a missing molecule repeats in every cell. A real layer has a range of gaps, and boundaries and dirt, and can spread aside to make room. A co-reactant can also change it, as by hydrolysing a silane's remaining ligands. So these numbers don't say whether a real film grows. No barrier in a layer has been checked against a measurement. Forty cases on layers were searched again, from another seed and with twice the effort. In r²SCAN+rVV10, 76 bound states moved by 0.06 eV on average (5% of the binding), and three were lower by 0.2 to 0.9 eV. 126 reactions' tops moved by 0.15 eV (13% of their mean distance from the gas's level): 12 were lower by 0.2 to 1.3 eV, and 14 higher by 0.2 to 1.0. So the fastest rate at 250 °C moved over a hundredfold on 17 of 75 faces. Both searches share their potentials and their rules for sites, and can miss the same path. These are calculated steps on ideal slabs, and no forecast of whether or where a film grows, even where the methods agree. A rule that we built on such steps called 22 of 50 published cases of selective deposition rightly (44%), where always saying “no selectivity” gets 25."], "members": [{"member": "bare Ru(0001)", "r²SCAN+rVV10": -0.53, "rev-vdW-DF2": -0.41, "optB88-vdW": -0.6}]}, {"quantity": "the energy of the fastest reaction's top on the full layer, from the reactants, in eV", "methods_and_checks": ["Plane-wave PAW DFT on slabs in the DFT code. Learned potentials proposed the structures, r²SCAN+rVV10 converged them, and any other method is a single point on those. Energies have no zero-point terms. Each member has the fastest of its searched reactions, by transition-state theory at 250 °C and 10 Pa, so the sort can change along the series. A product can fall back until its by-product leaves, or until a further step uses it up, which is assumed to take a second. An H atom that splits off an arriving molecule on a metal is assumed not to return. The layer is one packing in a small periodic cell, on an ideal slab, and a missing molecule repeats in every cell. A real layer has a range of gaps, and boundaries and dirt, and can spread aside to make room. A co-reactant can also change it, as by hydrolysing a silane's remaining ligands. So these numbers don't say whether a real film grows. No barrier in a layer has been checked against a measurement. Forty cases on layers were searched again, from another seed and with twice the effort. In r²SCAN+rVV10, 76 bound states moved by 0.06 eV on average (5% of the binding), and three were lower by 0.2 to 0.9 eV. 126 reactions' tops moved by 0.15 eV (13% of their mean distance from the gas's level): 12 were lower by 0.2 to 1.3 eV, and 14 higher by 0.2 to 1.0. So the fastest rate at 250 °C moved over a hundredfold on 17 of 75 faces. Both searches share their potentials and their rules for sites, and can miss the same path. These are calculated steps on ideal slabs, and no forecast of whether or where a film grows, even where the methods agree. A rule that we built on such steps called 22 of 50 published cases of selective deposition rightly (44%), where always saying “no selectivity” gets 25."], "members": [{"member": "bare Ru(0001)", "note": "Ru(chd)(CO)₃ → Ru(chd)(CO)₂* + CO*. Its top is a constrained structure, and no saddle.", "r²SCAN+rVV10": 0.97, "rev-vdW-DF2": 1.31, "optB88-vdW": 1.09}]}, {"quantity": "the whole precursor's adsorption energy on the layer with one molecule missing, in eV", "methods_and_checks": ["Plane-wave PAW DFT on slabs in the DFT code. Learned potentials proposed the structures, r²SCAN+rVV10 converged them, and any other method is a single point on those. Energies have no zero-point terms. Each member has the fastest of its searched reactions, by transition-state theory at 250 °C and 10 Pa, so the sort can change along the series. A product can fall back until its by-product leaves, or until a further step uses it up, which is assumed to take a second. An H atom that splits off an arriving molecule on a metal is assumed not to return. The layer is one packing in a small periodic cell, on an ideal slab, and a missing molecule repeats in every cell. A real layer has a range of gaps, and boundaries and dirt, and can spread aside to make room. A co-reactant can also change it, as by hydrolysing a silane's remaining ligands. So these numbers don't say whether a real film grows. No barrier in a layer has been checked against a measurement. Forty cases on layers were searched again, from another seed and with twice the effort. In r²SCAN+rVV10, 76 bound states moved by 0.06 eV on average (5% of the binding), and three were lower by 0.2 to 0.9 eV. 126 reactions' tops moved by 0.15 eV (13% of their mean distance from the gas's level): 12 were lower by 0.2 to 1.3 eV, and 14 higher by 0.2 to 1.0. So the fastest rate at 250 °C moved over a hundredfold on 17 of 75 faces. Both searches share their potentials and their rules for sites, and can miss the same path. These are calculated steps on ideal slabs, and no forecast of whether or where a film grows, even where the methods agree. A rule that we built on such steps called 22 of 50 published cases of selective deposition rightly (44%), where always saying “no selectivity” gets 25."], "members": [{"member": "bare Ru(0001)", "r²SCAN+rVV10": -0.6, "rev-vdW-DF2": -0.49, "optB88-vdW": -0.71}]}, {"quantity": "the energy of the fastest reaction's top on the layer with one molecule missing, from the reactants, in eV", "methods_and_checks": ["Plane-wave PAW DFT on slabs in the DFT code. Learned potentials proposed the structures, r²SCAN+rVV10 converged them, and any other method is a single point on those. Energies have no zero-point terms. Each member has the fastest of its searched reactions, by transition-state theory at 250 °C and 10 Pa, so the sort can change along the series. A product can fall back until its by-product leaves, or until a further step uses it up, which is assumed to take a second. An H atom that splits off an arriving molecule on a metal is assumed not to return. The layer is one packing in a small periodic cell, on an ideal slab, and a missing molecule repeats in every cell. A real layer has a range of gaps, and boundaries and dirt, and can spread aside to make room. A co-reactant can also change it, as by hydrolysing a silane's remaining ligands. So these numbers don't say whether a real film grows. No barrier in a layer has been checked against a measurement. Forty cases on layers were searched again, from another seed and with twice the effort. In r²SCAN+rVV10, 76 bound states moved by 0.06 eV on average (5% of the binding), and three were lower by 0.2 to 0.9 eV. 126 reactions' tops moved by 0.15 eV (13% of their mean distance from the gas's level): 12 were lower by 0.2 to 1.3 eV, and 14 higher by 0.2 to 1.0. So the fastest rate at 250 °C moved over a hundredfold on 17 of 75 faces. Both searches share their potentials and their rules for sites, and can miss the same path. These are calculated steps on ideal slabs, and no forecast of whether or where a film grows, even where the methods agree. A rule that we built on such steps called 22 of 50 published cases of selective deposition rightly (44%), where always saying “no selectivity” gets 25."], "members": [{"member": "bare Ru(0001)", "note": "Ru(chd)(CO)₃ → its products* (Ru–C parted), between the inhibitors. Its top is a constrained structure, and no saddle. Somewhere on its path inhibitors have moved across the face, with no barrier calculated for that. Somewhere on its path other bonds changed too, or an inhibitor was pushed up.", "r²SCAN+rVV10": -0.17, "rev-vdW-DF2": 0.23, "optB88-vdW": -0.02}]}]}